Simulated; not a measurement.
{"material": "I4/mmm WSi₂(110) on P4₁2₁2 TeO₂(110)", "family": "metals on semiconductors and insulators", "design": {"substrate": "TeO2", "film": "WSi2", "fit": 1}, "method": "One abrupt interface between two stoichiometric slabs in vacuum, at 0 K, with the film strained to the substrate. Indices are on the axes of each space group's standard setting. Each crystal was relaxed beforehand in r²SCAN+rVV10 in VASP. The learned potential PET-MAD ranked its faces and endings, and with D3 chose the arrangement, and but for magnetic metals and some other magnets set the film's thinning and inner displacements and each slab's far face, which DFT holds as they are. r²SCAN+rVV10 in our DFT code (PAW, 480 eV, dipole correction) relaxed up to 6 Å on each side of the interface, and the same atoms of each slab alone, for up to three pairs of endings. The values are those of the pair with the highest work of separation less the cost of its two cuts, which is the potential's less what the bare slabs gain in DFT. Band edges are those of the unstrained bulk crystals in HSE06, plus any spin–orbit shift from r²SCAN in VASP, lined up by the atoms' potentials in each slab's middle, and followed to the interface along any field there.", "check_against_measurements": {"summary": "The barriers were compared with published measurements on 249 pairs, whatever face was measured and with a pair's two barriers related by its measured gap, and were 0.45 eV off for electrons and 0.53 for holes (root mean square), with the largest misses on wide gaps. Their differences between two substrates under one metal beat predicting none, though for electrons only narrowly without the gaps of over 5 eV, but those between two metals on one substrate didn't: they were 0.44 eV off against 0.38, though 70% of those measured at 0.2 eV or more had the right sign. The works were compared with those of 62 pairs, mostly from liquid drops on ceramics or glass and then raised by 28% (the median by which the solid metals' calculated surface energies exceed their liquids' measured surface tensions), and were 0.76 J/m² too high on average, most of all on nitrides, SiC and diamond, and their differences were worse than predicting none (1.04 against 0.54 J/m²). The dipole is unchecked. Where two metals' barriers were calculated to differ by 0.65 eV or more, the measured difference was typically a third of that, so a ranking of metals is the calculation's, and may not hold in real contacts. The 25 electron barriers that were calculated at 0.6 eV or less, with 1.5 eV or more for holes, were 0.5 eV too low on average. About a fifth of the library was added after this comparison: most of its magnets, ordered alloys and semimetals, every crystal of over 24 atoms, and those with Pr, Nd or a noble gas. Eleven electron barriers with those metals, seven of them Cr's, were then 0.77 eV off, or 0.43 without Cr on BN, which was 2.2 eV too low. Three more were stopped unfinished.", "properties": {"electron barrier": {"bar": "missed, with an error in a change of substrate of 0.63 eV, against a bar of 0.40 and 1.31 for predicting no change", "least_change_taken_as_resolved": "0.65 eV"}, "hole barrier": {"bar": "missed, with an error in a change of substrate of 0.80 eV, against a bar of 0.40 and 1.71 for predicting no change", "least_change_taken_as_resolved": "0.8 eV"}}, "failed": {"a barrier's change between two metals on one substrate": "an error of 0.44 eV, against a bar of 0.40 and 0.38 for predicting no change", "work of separation": "an error in a change of 1.04 J/m², against a bar of 0.45 and 0.54 for predicting no change"}}, "known_limit": "Against measurements of liquid metals on crystals with a gap, this method's works of separation did worse than predicting no change. They are those of ideal, clean faces, and can be many times the measured ones, above all on diamond, SiC and nitrides.", "warnings": ["Nothing tests how far the two crystals would react in time, or whether this interface could be grown. Other faces, endings or oxygen contents can give very different values."], "caution": "Some of these results are doubtful; see the notes after them.", "substrate": {"formula": "TeO2", "space_group": "P4_12_12", "lattice_lengths_A": [4.776, 4.776, 7.6], "face": "(110)", "cells_in_the_ending": 1, "outer_planes_before_relaxing": "Te₂, O₂ at 0.4 Å, O₂ at 1.3 Å, O₂ at 2.0 Å (the cut goes through a plane of Te₄, and leaves it partly filled, with Te₂)", "on_the_relaxed_bare_face": "each element's outermost atom lies at a depth of 0.0 Å for O and 0.4 Å for Te", "hse06_gap_eV": 4.13, "r2scan_rvv10_gap_without_spin_orbit_coupling_eV": 3.46, "spin_orbit_coupling_included": true, "bare_ionisation_energy_eV": 6.1, "bare_electron_affinity_eV": 1.97}, "film": {"formula": "WSi2", "space_group": "I4/mmm", "lattice_lengths_A": [3.204, 3.204, 7.795], "face": "(110)", "cells_in_the_ending": 1, "outer_planes_before_relaxing": "WSi₂, WSi₂ at 2.3 Å", "on_the_relaxed_bare_face": "each element's outermost atom lies at a depth of 0.0 Å for Si and 0.1 Å for W", "note": "The lattice lengths are the unstrained crystal's, and the bare levels the strained film's.", "bare_work_function_eV": 4.3}, "fit": "6 cells of WSi₂(110) on 2 of TeO₂(110), with [001] along [001], in 102.7 Å² and 252 atoms; the film is strained by −0.6% and −2.5% in the plane and +0.7% along its normal", "values": {"electron_barrier_eV": 2.07, "hole_barrier_eV": 2.05, "work_of_separation_J_per_m2": 1.24, "shortest_distance_across_A": 1.71, "interface_dipole_eV": 0.25}, "standard_errors": {}, "definitions": {"electron_barrier_eV": "The substrate's conduction edge less the Fermi level.", "hole_barrier_eV": "The Fermi level less the substrate's valence edge.", "work_of_separation_J_per_m2": "The energy to part the interface into two relaxed slabs, with the film still strained.", "shortest_distance_across_A": "The shortest distance between an atom of the substrate and one of the film.", "interface_dipole_eV": "How far joining raises the film's levels against the substrate's, from where a common vacuum level puts them."}, "search": ["the learned potential PET-MAD, with D3's dispersion, relaxed 32 placings of 2 pairs of endings, and has a work of separation of 1.32 J/m² for this one", "TeO₂ ends, before relaxing and in one cell of its face, in Te₂, O₂ at 0.4 Å, O₂ at 1.3 Å, O₂ at 2.0 Å (the cut goes through a plane of Te₄, and leaves it partly filled, with Te₂)", "WSi₂ ends, before relaxing and in one cell of its face, in WSi₂, WSi₂ at 2.3 Å"], "other_endings": ["in the same DFT with TeO₂ ending in O, Te₂ at 0.5 Å, O at 0.8 Å, O₂ at 1.7 Å (the cut goes through a plane of TeO₂, and leaves it partly filled, with O), which ranks 0.21 J/m² behind: electron barrier 1.89 eV, hole barrier 2.24 eV, dipole +0.02 eV and work of separation 1.10 J/m², with a bare ionisation energy of 6.52 eV for TeO₂ and W–O nearest across (its joined cell's furthest atom, of O, moved 1.76 Å; less sure, for a rearranged joined cell and the start of a reaction or of mixing)"], "bonding": "shortest distance across 1.71 Å (Si–O, the film's atom first); contacts within 1.17 times their covalent radii and 0.7 Å of both atoms' shortest: Si–O 2.9 per nm² at 1.71–1.81 Å, W–O 1.9 per nm² at 1.95–2.14 Å, W–Te 2.9 per nm² at 2.65–2.79 Å", "structure": {"cell_A": [[0.0, 7.6, 0.0], [-13.508, 0.0, 0.0], [0.0, 0.0, 48.0]], "symbols": "Te Te O O O O O O O O Te Te Te Te O O O O O O O O Te Te Te Te O O O O O O O O Te Te Te Te O O O O O O O O Te Te Te Te O O O O O O O O Te Te Te Te O O O O O O O O Te Te Te Te O O O O O O O O Te Te Te Te O O O O O O O O Te Te Te Te O O O O O O O O Te Te Te Te O O O O O O O O Te Te Te Te O O O O O O O O Te Te Te Te O O O O O O O O Te Te W Si Si W Si Si W Si Si W Si Si W Si Si W Si Si W Si Si W Si Si W Si Si W Si Si W Si Si W Si Si W Si Si W Si Si W Si Si W Si Si W Si Si W Si Si W Si Si W Si Si W Si Si W Si Si W Si Si W Si Si W Si Si W Si Si W Si Si W Si Si W Si Si W Si Si W Si Si W Si Si W Si Si W Si Si W Si Si W Si Si", "substrate_atoms": 144, "positions_from_the_learned_potential_A": [[-3.47, 1.98, 7.32], [-6.68, 0.45, 7.32], [-4.54, 0.45, 7.59], [-1.95, 1.0, 6.85], [-6.63, 1.95, 8.43], [-0.34, 6.65, 8.46], [-3.84, 5.32, 9.2], [-3.02, 2.4, 9.13], [-5.42, 3.46, 10.28], [-1.32, 4.39, 9.94], [-3.39, 4.0, 10.36], [-6.64, 2.04, 10.56], [-0.14, 5.78, 10.45], [-3.39, 7.57, 10.65], [-1.4, 7.1, 11.01], [-5.48, 0.55, 10.73], [-3.05, 1.39, 11.87], [-3.89, 6.18, 11.86], [-0.4, 5.15, 12.49], [-6.33, 2.32, 12.63], [-2.04, 3.31, 13.5], [-4.71, 4.29, 13.5], [-6.75, 3.8, 13.75], [-3.22, 1.9, 13.91], [-3.53, 5.7, 13.91], [-6.75, 0.0, 14.06], [-4.71, 7.11, 14.31], [-2.04, 0.49, 14.31], [-6.35, 1.41, 15.24], [-0.41, 6.19, 15.24], [-3.78, 5.21, 15.95], [-2.97, 2.39, 15.95], [-5.42, 3.31, 16.88], [-1.34, 4.29, 16.88], [-3.38, 3.8, 17.13], [-6.6, 1.9, 17.28], [-0.15, 5.7, 17.28], [-3.38, 0.0, 17.44], [-1.34, 7.11, 17.69], [-5.42, 0.49, 17.69], [-2.97, 1.41, 18.62], [-3.78, 6.19, 18.62], [-0.41, 5.21, 19.32], [-6.35, 2.39, 19.32], [-2.04, 3.31, 20.25], [-4.71, 4.29, 20.25], [-6.75, 3.8, 20.51], [-3.22, 1.9, 20.66], [-3.53, 5.7, 20.66], [-6.75, 0.0, 20.81], [-4.71, 7.11, 21.07], [-2.04, 0.49, 21.07], [-6.37, 1.55, 21.86], [-0.44, 6.23, 22.03], [-3.76, 5.14, 22.68], [-2.94, 2.3, 22.66], [-5.31, 3.26, 23.71], [-1.23, 4.17, 23.33], [-3.2, 3.73, 23.87], [-6.46, 1.8, 24.0], [-0.06, 5.54, 23.98], [-3.23, 0.09, 24.27], [-1.21, 6.87, 24.67], [-5.29, 0.32, 23.98], [-2.87, 1.61, 25.24], [-3.96, 6.65, 25.77], [-0.36, 4.52, 25.78], [-5.96, 1.86, 26.02], [-1.11, 2.85, 27.76], [-3.9, 4.03, 26.75], [-5.63, 3.3, 27.19], [-2.92, 5.81, 27.24], [-10.22, 1.98, 7.32], [-13.44, 0.45, 7.32], [-11.29, 0.45, 7.59], [-8.71, 1.0, 6.85], [-13.38, 1.95, 8.43], [-7.1, 6.65, 8.46], [-10.6, 5.32, 9.2], [-9.78, 2.4, 9.13], [-12.18, 3.46, 10.28], [-8.07, 4.39, 9.94], [-10.14, 4.0, 10.36], [-13.39, 2.04, 10.56], [-6.89, 5.78, 10.45], [-10.15, 7.57, 10.65], [-8.15, 7.1, 11.01], [-12.24, 0.55, 10.73], [-9.8, 1.39, 11.87], [-10.64, 6.18, 11.86], [-7.15, 5.15, 12.49], [-13.08, 2.32, 12.63], [-8.8, 3.31, 13.5], [-11.47, 4.29, 13.5], [-13.51, 3.8, 13.75], [-9.98, 1.9, 13.91], [-10.29, 5.7, 13.91], [0.0, 0.0, 14.06], [-11.47, 7.11, 14.31], [-8.8, 0.49, 14.31], [-13.1, 1.41, 15.24], [-7.16, 6.19, 15.24], [-10.54, 5.21, 15.95], [-9.72, 2.39, 15.95], [-12.17, 3.31, 16.88], [-8.09, 4.29, 16.88], [-10.13, 3.8, 17.13], [-13.35, 1.9, 17.28], [-6.91, 5.7, 17.28], [-10.13, 0.0, 17.44], [-8.09, 7.11, 17.69], [-12.17, 0.49, 17.69], [-9.72, 1.41, 18.62], [-10.54, 6.19, 18.62], [-7.16, 5.21, 19.32], [-13.1, 2.39, 19.32], [-8.8, 3.31, 20.25], [-11.47, 4.29, 20.25], [0.0, 3.8, 20.51], [-9.98, 1.9, 20.66], [-10.29, 5.7, 20.66], [0.0, 0.0, 20.81], [-11.47, 7.11, 21.07], [-8.8, 0.49, 21.07], [-13.11, 1.46, 21.96], [-7.19, 6.38, 22.27], [-10.43, 5.21, 22.66], [-9.65, 2.4, 22.69], [-12.08, 3.24, 23.7], [-7.93, 4.2, 23.76], [-10.01, 3.81, 23.94], [-13.2, 1.76, 24.04], [-6.71, 5.62, 24.16], [-9.92, 0.36, 24.46], [-7.9, 6.73, 25.16], [-11.86, 0.37, 24.08], [-9.63, 2.03, 25.24], [-10.31, 7.23, 26.21], [-6.66, 4.65, 26.41], [-12.7, 1.86, 26.05], [-8.98, 3.17, 28.37], [-10.94, 5.65, 28.25], [-12.96, 3.45, 27.04], [-9.07, 5.92, 27.09], [-3.52, 2.63, 40.97], [-3.52, 5.2, 41.15], [-3.52, 0.06, 41.14], [-3.52, 6.43, 38.75], [-3.52, 1.36, 38.83], [-3.52, 3.9, 38.83], [-3.52, 2.63, 36.53], [-3.52, 5.17, 36.53], [-3.52, 0.09, 36.53], [-3.53, 6.43, 34.27], [-3.52, 1.36, 34.28], [-3.52, 3.89, 34.28], [-3.52, 2.63, 32.04], [-3.52, 5.16, 32.0], [-3.52, 0.11, 31.99], [-1.25, 2.63, 29.76], [-3.5, 1.39, 29.66], [-3.48, 3.87, 29.79], [-5.77, 6.43, 40.97], [-5.77, 1.4, 41.15], [-5.77, 3.86, 41.14], [-5.78, 2.63, 38.75], [-5.78, 5.16, 38.83], [-5.78, 0.1, 38.83], [-5.77, 6.43, 36.53], [-5.77, 1.37, 36.53], [-5.77, 3.89, 36.53], [-5.77, 2.63, 34.26], [-5.77, 5.16, 34.27], [-5.77, 0.09, 34.27], [-5.76, 6.43, 32.03], [-5.77, 1.35, 31.97], [-5.77, 3.9, 31.98], [-3.51, 6.42, 29.77], [-5.75, 5.23, 29.73], [-5.74, 0.06, 29.59], [-8.02, 2.63, 40.97], [-8.02, 5.2, 41.15], [-8.02, 0.06, 41.14], [-8.03, 6.43, 38.75], [-8.03, 1.36, 38.83], [-8.03, 3.9, 38.83], [-8.03, 2.63, 36.53], [-8.02, 5.17, 36.53], [-8.02, 0.09, 36.53], [-8.02, 6.43, 34.26], [-8.02, 1.37, 34.27], [-8.02, 3.89, 34.27], [-8.02, 2.64, 32.01], [-8.02, 5.16, 31.96], [-8.01, 0.09, 32.0], [-5.75, 2.65, 29.77], [-7.94, 1.33, 29.78], [-7.95, 3.91, 29.51], [-10.27, 6.43, 40.97], [-10.28, 1.4, 41.15], [-10.27, 3.86, 41.14], [-10.28, 2.63, 38.75], [-10.28, 5.16, 38.83], [-10.28, 0.1, 38.83], [-10.28, 6.43, 36.53], [-10.28, 1.37, 36.53], [-10.28, 3.89, 36.53], [-10.28, 2.63, 34.28], [-10.27, 5.17, 34.28], [-10.28, 0.09, 34.28], [-10.27, 6.43, 32.03], [-10.28, 1.37, 32.02], [-10.28, 3.89, 32.02], [-8.03, 6.43, 29.75], [-10.26, 5.16, 29.74], [-10.25, 0.16, 29.81], [-12.53, 2.63, 40.97], [-12.53, 5.2, 41.15], [-12.53, 0.06, 41.14], [-12.53, 6.43, 38.75], [-12.53, 1.36, 38.83], [-12.53, 3.9, 38.83], [-12.53, 2.63, 36.53], [-12.53, 5.17, 36.53], [-12.53, 0.09, 36.53], [-12.53, 6.43, 34.28], [-12.53, 1.36, 34.29], [-12.53, 3.89, 34.3], [-12.55, 2.62, 32.09], [-12.53, 5.18, 32.03], [-12.54, 0.09, 31.99], [-10.27, 2.63, 29.85], [-12.47, 1.37, 29.69], [-12.49, 3.85, 29.89], [-1.27, 6.43, 40.97], [-1.27, 1.4, 41.15], [-1.27, 3.86, 41.14], [-1.27, 2.63, 38.75], [-1.27, 5.16, 38.83], [-1.27, 0.1, 38.83], [-1.27, 6.43, 36.53], [-1.27, 1.37, 36.53], [-1.27, 3.89, 36.53], [-1.28, 2.63, 34.28], [-1.28, 5.16, 34.29], [-1.28, 0.09, 34.28], [-1.29, 6.43, 32.05], [-1.28, 1.35, 31.99], [-1.28, 3.89, 32.01], [-12.51, 6.43, 29.82], [-1.2, 5.19, 29.77], [-1.21, 0.06, 29.69]], "relaxed_positions_A": [[-3.47, 1.98, 7.32], [-6.68, 0.45, 7.32], [-4.54, 0.45, 7.59], [-1.95, 1.0, 6.85], [-6.63, 1.95, 8.43], [-0.34, 6.65, 8.46], [-3.84, 5.32, 9.2], [-3.02, 2.4, 9.13], [-5.42, 3.46, 10.28], [-1.32, 4.39, 9.94], [-3.39, 4.0, 10.36], [-6.64, 2.04, 10.56], [-0.14, 5.78, 10.45], [-3.39, 7.57, 10.65], [-1.4, 7.1, 11.01], [-5.48, 0.55, 10.73], [-3.05, 1.39, 11.87], [-3.89, 6.18, 11.86], [-0.4, 5.15, 12.49], [-6.33, 2.32, 12.63], [-2.04, 3.31, 13.5], [-4.71, 4.29, 13.5], [-6.75, 3.8, 13.75], [-3.22, 1.9, 13.91], [-3.53, 5.7, 13.91], [-6.75, 0.0, 14.06], [-4.71, 7.11, 14.31], [-2.04, 0.49, 14.31], [-6.35, 1.41, 15.24], [-0.41, 6.19, 15.24], [-3.78, 5.21, 15.95], [-2.97, 2.39, 15.95], [-5.42, 3.31, 16.88], [-1.34, 4.29, 16.88], [-3.38, 3.8, 17.13], [-6.6, 1.9, 17.28], [-0.15, 5.7, 17.28], [-3.38, 0.0, 17.44], [-1.34, 7.11, 17.69], [-5.42, 0.49, 17.69], [-2.97, 1.41, 18.62], [-3.78, 6.19, 18.62], [-0.41, 5.21, 19.32], [-6.35, 2.39, 19.32], [-2.04, 3.31, 20.25], [-4.71, 4.29, 20.25], [-6.75, 3.8, 20.51], [-3.22, 1.9, 20.66], [-3.53, 5.7, 20.66], [-6.75, 0.0, 20.81], [-4.71, 7.11, 21.07], [-2.04, 0.49, 21.07], [-6.39, 1.51, 21.89], [-0.45, 6.23, 22.03], [-3.73, 5.14, 22.69], [-2.91, 2.32, 22.65], [-5.3, 3.23, 23.69], [-1.22, 4.19, 23.45], [-3.23, 3.72, 23.87], [-6.45, 1.78, 24.02], [-0.05, 5.6, 23.97], [-3.22, 0.09, 24.27], [-1.22, 6.91, 24.67], [-5.29, 0.3, 23.99], [-2.87, 1.6, 25.23], [-3.96, 6.65, 25.77], [-0.22, 4.75, 25.88], [-5.91, 1.86, 26.03], [-1.18, 2.96, 27.8], [-3.97, 4.01, 26.79], [-5.7, 3.27, 27.24], [-3.0, 5.75, 27.23], [-10.22, 1.98, 7.32], [-13.44, 0.45, 7.32], [-11.29, 0.45, 7.59], [-8.71, 1.0, 6.85], [-13.38, 1.95, 8.43], [-7.1, 6.65, 8.46], [-10.6, 5.32, 9.2], [-9.78, 2.4, 9.13], [-12.18, 3.46, 10.28], [-8.07, 4.39, 9.94], [-10.14, 4.0, 10.36], [-13.39, 2.04, 10.56], [-6.89, 5.78, 10.45], [-10.15, 7.57, 10.65], [-8.15, 7.1, 11.01], [-12.24, 0.55, 10.73], [-9.8, 1.39, 11.87], [-10.64, 6.18, 11.86], [-7.15, 5.15, 12.49], [-13.08, 2.32, 12.63], [-8.8, 3.31, 13.5], [-11.47, 4.29, 13.5], [-13.51, 3.8, 13.75], [-9.98, 1.9, 13.91], [-10.29, 5.7, 13.91], [0.0, 0.0, 14.06], [-11.47, 7.11, 14.31], [-8.8, 0.49, 14.31], [-13.1, 1.41, 15.24], [-7.16, 6.19, 15.24], [-10.54, 5.21, 15.95], [-9.72, 2.39, 15.95], [-12.17, 3.31, 16.88], [-8.09, 4.29, 16.88], [-10.13, 3.8, 17.13], [-13.35, 1.9, 17.28], [-6.91, 5.7, 17.28], [-10.13, 0.0, 17.44], [-8.09, 7.11, 17.69], [-12.17, 0.49, 17.69], [-9.72, 1.41, 18.62], [-10.54, 6.19, 18.62], [-7.16, 5.21, 19.32], [-13.1, 2.39, 19.32], [-8.8, 3.31, 20.25], [-11.47, 4.29, 20.25], [0.0, 3.8, 20.51], [-9.98, 1.9, 20.66], [-10.29, 5.7, 20.66], [0.0, 0.0, 20.81], [-11.47, 7.11, 21.07], [-8.8, 0.49, 21.07], [-13.09, 1.44, 21.97], [-7.17, 6.34, 22.22], [-10.44, 5.21, 22.66], [-9.66, 2.42, 22.69], [-12.1, 3.26, 23.72], [-7.95, 4.23, 23.75], [-10.0, 3.83, 23.92], [-13.21, 1.79, 24.02], [-6.72, 5.65, 24.09], [-9.93, 0.39, 24.52], [-7.85, 6.81, 25.04], [-11.89, 0.41, 24.19], [-9.61, 2.05, 25.27], [-10.24, 7.27, 26.28], [-6.69, 4.6, 26.43], [-12.79, 1.97, 26.07], [-8.77, 2.64, 28.55], [-10.92, 5.47, 28.11], [-12.98, 3.53, 27.06], [-9.07, 5.9, 27.14], [-3.6, 2.62, 41.06], [-3.6, 5.19, 41.23], [-3.6, 0.05, 41.23], [-3.6, 6.42, 38.84], [-3.6, 1.35, 38.92], [-3.6, 3.88, 38.91], [-3.6, 2.62, 36.62], [-3.6, 5.15, 36.62], [-3.6, 0.08, 36.62], [-3.6, 6.42, 34.33], [-3.6, 1.35, 34.35], [-3.6, 3.88, 34.35], [-3.58, 2.61, 32.07], [-3.61, 5.15, 32.05], [-3.61, 0.09, 32.05], [-1.31, 2.61, 29.71], [-3.57, 1.39, 29.71], [-3.56, 3.84, 29.82], [-5.85, 6.42, 41.06], [-5.85, 1.39, 41.23], [-5.85, 3.85, 41.23], [-5.85, 2.62, 38.84], [-5.85, 5.15, 38.92], [-5.85, 0.08, 38.91], [-5.85, 6.42, 36.62], [-5.85, 1.35, 36.62], [-5.85, 3.88, 36.62], [-5.85, 2.62, 34.32], [-5.85, 5.16, 34.33], [-5.85, 0.08, 34.33], [-5.84, 6.43, 32.04], [-5.85, 1.35, 32.02], [-5.85, 3.89, 32.03], [-3.57, 6.4, 29.79], [-5.85, 5.23, 29.73], [-5.81, 0.07, 29.65], [-8.1, 2.62, 41.06], [-8.1, 5.19, 41.23], [-8.1, 0.05, 41.23], [-8.1, 6.42, 38.84], [-8.1, 1.35, 38.92], [-8.1, 3.88, 38.91], [-8.1, 2.62, 36.62], [-8.1, 5.15, 36.62], [-8.1, 0.08, 36.62], [-8.09, 6.42, 34.32], [-8.1, 1.36, 34.33], [-8.1, 3.88, 34.32], [-8.09, 2.62, 32.02], [-8.1, 5.16, 32.0], [-8.1, 0.08, 32.01], [-5.77, 2.66, 29.82], [-8.01, 1.38, 29.6], [-8.08, 3.89, 29.67], [-10.35, 6.42, 41.06], [-10.35, 1.39, 41.23], [-10.35, 3.85, 41.23], [-10.35, 2.62, 38.84], [-10.35, 5.15, 38.92], [-10.35, 0.08, 38.91], [-10.35, 6.42, 36.62], [-10.35, 1.35, 36.62], [-10.35, 3.88, 36.62], [-10.35, 2.62, 34.34], [-10.34, 5.16, 34.36], [-10.35, 0.07, 34.34], [-10.35, 6.41, 32.07], [-10.36, 1.35, 32.09], [-10.36, 3.88, 32.09], [-8.12, 6.44, 29.71], [-10.37, 5.11, 29.68], [-10.33, 0.12, 29.84], [-12.6, 2.62, 41.06], [-12.6, 5.19, 41.23], [-12.6, 0.05, 41.23], [-12.61, 6.42, 38.84], [-12.61, 1.35, 38.92], [-12.61, 3.88, 38.91], [-12.6, 2.62, 36.62], [-12.6, 5.15, 36.62], [-12.6, 0.08, 36.62], [-12.61, 6.41, 34.35], [-12.61, 1.34, 34.38], [-12.61, 3.88, 34.37], [-12.66, 2.6, 32.13], [-12.61, 5.17, 32.08], [-12.61, 0.07, 32.06], [-10.37, 2.61, 29.97], [-12.51, 1.36, 29.82], [-12.52, 3.83, 29.97], [-1.35, 6.42, 41.06], [-1.35, 1.39, 41.23], [-1.35, 3.85, 41.23], [-1.35, 2.62, 38.84], [-1.35, 5.15, 38.92], [-1.35, 0.08, 38.91], [-1.35, 6.42, 36.62], [-1.35, 1.35, 36.62], [-1.35, 3.88, 36.62], [-1.36, 2.61, 34.35], [-1.35, 5.15, 34.36], [-1.35, 0.08, 34.36], [-1.37, 6.41, 32.08], [-1.36, 1.34, 32.08], [-1.35, 3.87, 32.08], [-12.6, 6.4, 29.87], [-1.28, 5.2, 29.84], [-1.32, 0.03, 29.79]], "largest_force_eV_per_A": 0.174}, "notes_on_the_results": {"warnings": ["TeO₂'s bare levels, and so the dipole, are those of its partly filled plane, and may be far from a real surface's. So may the line-up, where the crystals hardly bond.", "The joined cell has rearranged, moving an atom of O in TeO₂ by 1.7 Å, and another search could end elsewhere.", "The crystals have begun to react or mix, and the values include that. These atoms have lost at least half of their shortest bonds to their own crystal, and are bonded to the other: 2 O of TeO₂ (from Te to Si)."]}, "run_times": ["structure search with the learned potential PET-MAD and D3 (252 atoms): 1,018 s on 16 vCPUs (AMD EPYC).", "r²SCAN+rVV10 potentials and edges of a bulk crystal in our DFT code (12 atoms): 5 s on 16 vCPUs (AMD EPYC).", "HSE06 band edges of a bulk crystal in our DFT code (12 atoms): 10 s on 16 vCPUs (AMD EPYC).", "r²SCAN+rVV10 relaxation of a slab in our DFT code, 6 runs (108 to 252 atoms): 112 to 2,906 s each on 16 vCPUs (AMD EPYC).", "r²SCAN+rVV10 single point of a slab in our DFT code, 2 runs (252 atoms): 333 to 384 s each on 60 vCPUs (Intel Xeon).", "r²SCAN+rVV10 single point of a slab in our DFT code, 3 runs (108 to 144 atoms): 129 to 309 s each on 16 vCPUs (AMD EPYC)."]}